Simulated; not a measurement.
{"formula": "Nb2AsS10", "space_group": "P2_12_12", "property": "band gap", "method": {"name": "HSE06, without phonons or spin–orbit coupling, but for the values that name the coupling", "program": "dft", "known_error": "In our tests on 150 semiconductors to which it gave 1 to 4 eV, HSE06 missed the measured gap by 0.3 eV on average, and was up to about 1 eV too narrow in ionic ones."}, "notes": ["HSE06's band edges were sought on its k-mesh, at points where the ground state's bands lie at or near their edges, and where its own levels pointed to a narrower gap. So a place that symmetry doesn't fix is usually taken from those bands, and is only rough.", "Coordinates of k are in the reciprocal axes of the conventional cell."], "values": {"band_gap_eV": 1.81, "gap_type": "indirect", "valence_top_at": "near k = (0.44, 0, 0)", "conduction_bottom_at": "Γ", "least_direct_gap_eV": 1.89, "least_direct_gap_at": "Γ", "band_gap_with_spin_orbit_eV": 1.81}, "structure": {"cell": {"a": 13.065, "b": 14.079, "c": 7.203}, "sites": [["Nb", "4c", 0.0834, 0.2458, 0.434], ["Nb", "4c", 0.2092, 0.7484, 0.4346], ["As", "4c", 0.0598, 0.6549, 0.1092], ["S", "4c", 0.0604, 0.6205, 0.4045], ["S", "4c", 0.0655, 0.874, 0.3892], ["S", "4c", 0.0639, 0.8114, 0.6451], ["S", "4c", 0.0716, 0.5283, 0.9149], ["S", "4c", 0.0777, 0.2647, 0.0735], ["S", "4c", 0.1516, 0.3566, 0.6719], ["S", "4c", 0.1713, 0.11, 0.5917], ["S", "4c", 0.2001, 0.7311, 0.0725], ["S", "4c", 0.2013, 0.3842, 0.41], ["S", "4c", 0.222, 0.1346, 0.3292]], "relaxed_in": "r²SCAN+rVV10", "starting_structure": "a guess, made by putting other elements into another crystal's structure, and relaxing or resizing it with learned potentials"}, "ground_state": {"method": "r²SCAN+rVV10", "program": "dft", "energy_above_hull_meV_per_atom": 37, "band_gap_eV": 1.13, "magnetic_order": "none"}, "notes_on_the_results": {"notes": ["At their nearest, the two edges' k-points lie 0.21 Å⁻¹ apart.", "Spin–orbit coupling doesn't change the gap in r²SCAN on this structure, and so is taken not to change HSE06's."]}, "run_times": {"this_property": ["HSE06 single point with band energies (52 atoms, 4 k-points, bands at 7 k-points): 3.5 min on 32 vCPUs (Intel Xeon).", "r²SCAN single point (52 atoms, 8 k-points): 52 s on 4 vCPUs (Intel Xeon).", "r²SCAN single point (52 atoms, 45 k-points): 43 s on 16 vCPUs (Intel Xeon).", "r²SCAN single point with band energies, 4 runs (52 atoms, 8 k-points): from 42 s (bands at 8 k-points) to 2.8 min (bands at 53 k-points) on 16 vCPUs (Intel Xeon), summing to 5.6 min.", "r²SCAN+SOC single point with band energies (52 atoms, 8 k-points, with a search for the band edges over many further k-points): 14 min on 16 vCPUs (Intel Xeon).", "Together these used 7.4 vCPU-hours.", "Of these, the runs added for a study of the band edges with spin–orbit coupling (methods run: r²SCAN, r²SCAN+SOC) used 5.6 vCPU-hours.", "A calculation may also rest on runs that weren't added for it."]}}